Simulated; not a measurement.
{"material": "amorphous Si₄₅Al₃₈Sc₁₇ oxynitride with 35% N", "family": "silicate, aluminate and oxynitride glasses", "design": {"Al": 38, "Mg": 0, "Sr": 0, "La": 0, "Y": 0, "Sc": 17, "Ta": 0, "Ti": 0, "nitrogen": 35}, "nominal_atomic_percent": {"Si": 18.23, "Al": 15.4, "Sc": 6.89, "O": 38.66, "N": 20.82}, "method": "One small cell of this glass, which a learned potential quenched from the melt. r²SCAN in the DFT code relaxed the atoms without spin, in a cell whose volume the potential had set, and HSE06 was run on the result. A gap lies between a cell's highest filled and lowest empty levels at Γ, so tail and defect states count. The formation energy is from the elements' crystals and O₂ and N₂ molecules, with no correction. The quench is many orders of magnitude faster than any real melt's, and the glass has no hydrogen or pores, so a deposited film may be denser or lighter. This composition may crystallise, unmix or lose nitrogen when it is really melted.", "check_against_measurements": "None of these values has been checked against measurements.", "atoms_in_the_cell": {"Al": 12, "N": 17, "O": 30, "Sc": 5, "Si": 15}, "shows_crystalline_order": false, "formation_energy_ev_per_atom": -2.363, "r2scan_gap_ev": 2.58, "hse06_gap_ev": 3.766, "relaxation": {"converged": true, "steps": 6, "energy_change_ev": -0.13, "largest_force_left_ev_per_angstrom": 0.035}, "structure_from_the_learned_potential": {"cubic_cell_side_angstrom": 9.819, "positions_angstrom": {"Al": [[6.684, 1.841, 4.386], [8.105, 5.976, 0.289], [7.48, 3.163, 7.215], [3.025, 8.024, 9.801], [3.544, 0.361, 1.901], [0.081, 3.808, 8.037], [4.489, 3.616, 4.509], [1.498, 6.817, 5.63], [1.013, 5.312, 0.455], [3.807, 8.299, 6.901], [0.631, 9.62, 1.27], [6.315, 7.132, 8.237]], "N": [[2.441, 6.307, 9.602], [0.358, 1.636, 1.002], [6.801, 5.523, 1.792], [5.223, 0.575, 1.145], [8.367, 6.428, 3.887], [4.487, 6.862, 7.749], [3.126, 1.961, 0.981], [3.686, 4.913, 3.531], [2.383, 0.897, 5.655], [1.33, 6.287, 3.817], [5.25, 2.156, 8.506], [9.635, 8.73, 2.705], [3.667, 3.306, 6.174], [4.563, 7.601, 1.109], [8.35, 9.588, 7.447], [1.442, 4.173, 1.899], [6.896, 8.345, 2.282]], "O": [[8.69, 4.296, 6.641], [3.021, 7.711, 5.439], [7.861, 3.017, 1.401], [9.625, 6.349, 1.443], [8.049, 7.596, 9.354], [2.747, 8.978, 8.174], [7.052, 1.842, 6.109], [4.846, 1.755, 4.363], [5.767, 6.566, 4.177], [1.933, 5.708, 6.96], [7.9, 8.962, 4.852], [6.413, 3.558, 3.722], [6.041, 4.164, 6.787], [5.356, 3.439, 1.146], [3.734, 9.455, 3.54], [0.34, 9.147, 9.343], [2.309, 9.082, 1.246], [0.947, 2.464, 7.031], [6.0, 8.797, 9.003], [4.832, 9.591, 6.132], [1.576, 3.474, 4.567], [6.535, 5.648, 9.144], [1.413, 3.622, 9.291], [7.395, 7.177, 6.723], [3.961, 4.474, 8.564], [7.933, 0.488, 0.206], [0.266, 8.025, 6.215], [8.478, 2.641, 8.673], [9.366, 5.14, 9.177], [7.665, 1.02, 3.253]], "Sc": [[4.863, 5.572, 0.499], [7.415, 5.519, 5.504], [6.237, 0.525, 7.553], [1.11, 0.136, 7.283], [3.824, 7.043, 3.599]], "Si": [[5.785, 8.811, 0.957], [1.983, 4.647, 3.422], [8.459, 8.395, 6.249], [8.072, 9.267, 3.223], [6.918, 6.746, 3.009], [9.74, 6.96, 2.986], [8.633, 1.983, 0.415], [4.686, 3.452, 7.505], [8.558, 9.093, 9.053], [3.116, 5.854, 8.09], [6.672, 3.865, 2.069], [4.738, 2.028, 0.379], [2.121, 2.597, 5.867], [1.643, 2.793, 0.905], [3.854, 0.493, 4.933]]}}, "structure_relaxed_by_dft": {"cubic_cell_side_angstrom": 9.819, "positions_angstrom": {"Al": [[6.679, 1.822, 4.381], [8.118, 5.994, 0.284], [7.499, 3.16, 7.209], [3.019, 8.009, 9.812], [3.539, 0.364, 1.921], [0.108, 3.833, 8.034], [4.496, 3.62, 4.482], [1.503, 6.81, 5.622], [1.012, 5.306, 0.461], [3.805, 8.286, 6.907], [0.635, 9.621, 1.264], [6.298, 7.135, 8.233]], "N": [[2.446, 6.292, 9.604], [0.365, 1.636, 1.002], [6.821, 5.527, 1.794], [5.21, 0.563, 1.162], [8.362, 6.448, 3.899], [4.469, 6.867, 7.787], [3.123, 1.969, 1.02], [3.666, 4.917, 3.527], [2.385, 0.91, 5.655], [1.324, 6.279, 3.821], [5.242, 2.151, 8.517], [9.623, 8.729, 2.702], [3.68, 3.312, 6.153], [4.556, 7.583, 1.116], [8.352, 9.585, 7.442], [1.442, 4.177, 1.902], [6.88, 8.337, 2.299]], "O": [[8.701, 4.3, 6.619], [3.03, 7.688, 5.451], [7.858, 3.019, 1.379], [9.624, 6.353, 1.453], [8.032, 7.631, 9.384], [2.734, 8.991, 8.155], [7.026, 1.833, 6.114], [4.842, 1.743, 4.358], [5.777, 6.524, 4.196], [1.934, 5.69, 6.947], [7.88, 8.972, 4.855], [6.409, 3.537, 3.714], [6.06, 4.158, 6.796], [5.341, 3.443, 1.165], [3.722, 9.444, 3.553], [0.359, 9.162, 9.331], [2.315, 9.09, 1.245], [0.971, 2.487, 7.039], [5.96, 8.814, 8.986], [4.821, 9.584, 6.141], [1.584, 3.465, 4.562], [6.549, 5.665, 9.142], [1.406, 3.626, 9.303], [7.404, 7.176, 6.72], [3.95, 4.458, 8.558], [7.943, 0.5, 0.18], [0.259, 8.008, 6.187], [8.512, 2.661, 8.659], [9.378, 5.168, 9.155], [7.658, 1.01, 3.236]], "Sc": [[4.85, 5.578, 0.461], [7.426, 5.533, 5.499], [6.214, 0.516, 7.566], [1.159, 0.172, 7.296], [3.843, 7.004, 3.618]], "Si": [[5.768, 8.798, 0.976], [1.961, 4.647, 3.423], [8.466, 8.399, 6.241], [8.068, 9.261, 3.226], [6.907, 6.741, 3.008], [9.748, 6.964, 2.988], [8.647, 1.985, 0.4], [4.695, 3.453, 7.489], [8.586, 9.102, 9.042], [3.101, 5.844, 8.095], [6.667, 3.868, 2.054], [4.73, 2.02, 0.398], [2.123, 2.609, 5.862], [1.642, 2.8, 0.914], [3.855, 0.485, 4.936]]}}, "run_times": ["a learned potential's quench at 7 K/ps in LAMMPS, 4 melts to a run, 4 runs (400 to 402 atoms): 5,781 to 5,871 s each on 4 vCPUs (AMD EPYC).", "a learned potential's quench of 6 small cells in LAMMPS (79 atoms): 314 s on 4 vCPUs (AMD EPYC).", "r²SCAN relaxation, 6 runs (79 atoms): 18 to 86 s each on 16 vCPUs (Intel Xeon).", "r²SCAN single point, 6 runs (79 atoms): 6 to 18 s each on 16 vCPUs (Intel Xeon).", "HSE06 single point, 6 runs (79 atoms): 14 to 35 s each on 16 vCPUs (Intel Xeon)."]}